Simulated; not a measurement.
{"material": "P6₃/mmc CrSb(10-10) on Fm-3m CrN(100)", "family": "metals on semiconductors and insulators", "design": {"substrate": "CrN", "film": "CrSb", "fit": 1}, "method": "One abrupt interface between two stoichiometric slabs in vacuum, at 0 K, with the film strained to the substrate. Indices are on the axes of each space group's standard setting. Each crystal was relaxed beforehand in r²SCAN+rVV10 in VASP. The learned potential PET-MAD ranked its faces and endings, and with D3 chose the arrangement, and but for magnetic metals and some other magnets set the film's thinning and inner displacements and each slab's far face, which DFT holds as they are. r²SCAN+rVV10 in our DFT code (PAW, 480 eV, dipole correction) relaxed up to 6 Å on each side of the interface, and the same atoms of each slab alone, for up to three pairs of endings. The values are those of the pair with the highest work of separation less the cost of its two cuts, which is the potential's less what the bare slabs gain in DFT. Band edges are those of the unstrained bulk crystals in HSE06, plus any spin–orbit shift from r²SCAN in VASP, lined up by the atoms' potentials in each slab's middle, and followed to the interface along any field there.", "check_against_measurements": {"summary": "The barriers were compared with published measurements on 249 pairs, whatever face was measured and with a pair's two barriers related by its measured gap, and were 0.45 eV off for electrons and 0.53 for holes (root mean square), with the largest misses on wide gaps. Their differences between two substrates under one metal beat predicting none, though for electrons only narrowly without the gaps of over 5 eV, but those between two metals on one substrate didn't: they were 0.44 eV off against 0.38, though 70% of those measured at 0.2 eV or more had the right sign. The works were compared with those of 62 pairs, mostly from liquid drops on ceramics or glass and then raised by 28% (the median by which the solid metals' calculated surface energies exceed their liquids' measured surface tensions), and were 0.76 J/m² too high on average, most of all on nitrides, SiC and diamond, and their differences were worse than predicting none (1.04 against 0.54 J/m²). The dipole is unchecked. Where two metals' barriers were calculated to differ by 0.65 eV or more, the measured difference was typically a third of that, so a ranking of metals is the calculation's, and may not hold in real contacts. The 25 electron barriers that were calculated at 0.6 eV or less, with 1.5 eV or more for holes, were 0.5 eV too low on average. About a fifth of the library was added after this comparison: most of its magnets, ordered alloys and semimetals, every crystal of over 24 atoms, and those with Pr, Nd or a noble gas. Eleven electron barriers with those metals, seven of them Cr's, were then 0.77 eV off, or 0.43 without Cr on BN, which was 2.2 eV too low. Three more were stopped unfinished.", "properties": {"electron barrier": {"bar": "missed, with an error in a change of substrate of 0.63 eV, against a bar of 0.40 and 1.31 for predicting no change", "least_change_taken_as_resolved": "0.65 eV"}, "hole barrier": {"bar": "missed, with an error in a change of substrate of 0.80 eV, against a bar of 0.40 and 1.71 for predicting no change", "least_change_taken_as_resolved": "0.8 eV"}}, "failed": {"a barrier's change between two metals on one substrate": "an error of 0.44 eV, against a bar of 0.40 and 0.38 for predicting no change", "work of separation": "an error in a change of 1.04 J/m², against a bar of 0.45 and 0.54 for predicting no change"}}, "known_limit": "Against measurements of liquid metals on crystals with a gap, this method's works of separation did worse than predicting no change. They are those of ideal, clean faces, and can be many times the measured ones, above all on diamond, SiC and nitrides. Our DFT code often warns that a k-mesh, which is shifted off Γ, lacks the crystal's symmetry. For 107 bulk crystals with that warning, the HSE06 gaps were within 0.1 eV of VASP's. Its effect on the slabs is untested.", "warnings": ["Real CrN has another antiferromagnetic order than this one.", "r²SCAN often makes a magnetic metal's moments too large, as it may CrSb's.", "HSE06 can miss a magnet's gap by over 1 eV. It makes those of iron(III)'s and chromium(III)'s oxides too wide, and those of manganese(II)'s compounds too narrow.", "Only one relative direction of the two magnets' spins was tried.", "Nothing tests how far the two crystals would react in time, or whether this interface could be grown. Other faces, endings or oxygen contents can give very different values."], "substrate": {"formula": "CrN", "space_group": "Fm-3m", "lattice_lengths_A": [4.15, 4.15, 4.15], "face": "(100)", "cells_in_the_ending": 1, "outer_planes_before_relaxing": "Cr₂N₂, Cr₂N₂ at 2.1 Å", "on_the_relaxed_bare_face": "each element's outermost atom lies at a depth of 0.0 Å for N and 0.1 Å for Cr", "space_group_note": "The group is that without the spins. The cell was relaxed in a magnetic order of lower symmetry.", "hse06_gap_eV": 1.62, "r2scan_rvv10_gap_without_spin_orbit_coupling_eV": 0.29, "spin_orbit_coupling_included": false, "bare_ionisation_energy_eV": 4.91, "bare_electron_affinity_eV": 3.29}, "film": {"formula": "CrSb", "space_group": "P6_3/mmc", "lattice_lengths_A": [4.161, 4.161, 5.501], "face": "(10-10)", "cells_in_the_ending": 1, "outer_planes_before_relaxing": "Sb, Cr₂ at 1.2 Å, Sb at 2.4 Å", "on_the_relaxed_bare_face": "each element's outermost atom lies at a depth of 0.0 Å for Sb and 1.2 Å for Cr", "space_group_note": "The group is that without the spins. The cell was relaxed in a magnetic order of lower symmetry.", "note": "The lattice lengths are the unstrained crystal's, and the bare levels the strained film's.", "bare_work_function_eV": 5.05}, "fit": "3 cells of CrSb(10-10) on 4 of CrN(100), with [0001] along [01-1], in 68.8 Å² and 224 atoms; the film is strained by +4.8% and −4.3% in the plane and −0.3% along its normal", "values": {"electron_barrier_eV": 0.62, "hole_barrier_eV": 1.0, "work_of_separation_J_per_m2": 1.01, "shortest_distance_across_A": 2.2, "interface_dipole_eV": 1.14}, "standard_errors": {}, "definitions": {"electron_barrier_eV": "The substrate's conduction edge less the Fermi level.", "hole_barrier_eV": "The Fermi level less the substrate's valence edge.", "work_of_separation_J_per_m2": "The energy to part the interface into two relaxed slabs, with the film still strained.", "shortest_distance_across_A": "The shortest distance between an atom of the substrate and one of the film.", "interface_dipole_eV": "How far joining raises the film's levels against the substrate's, from where a common vacuum level puts them."}, "search": ["the learned potential PET-MAD, with D3's dispersion, relaxed 32 placings, and has a work of separation of 0.50 J/m² for this one", "CrN ends, before relaxing and in one cell of its face, in Cr₂N₂, Cr₂N₂ at 2.1 Å", "CrSb ends, before relaxing and in one cell of its face, in Sb, Cr₂ at 1.2 Å, Sb at 2.4 Å", "the potential has no spin, and was given Al in place of Cr and V in place of Cr", "in the search, magnetic CrN kept its bulk's structure throughout", "in the search, magnetic CrSb kept its bulk's structure throughout"], "other_endings": [], "bonding": "shortest distance across 2.20 Å (Sb–N, the film's atom first); contacts within 1.17 times their covalent radii and 0.7 Å of both atoms' shortest: Sb–N 2.9 per nm² at 2.20 Å, Sb–Cr 2.9 per nm² at 2.80–2.83 Å", "magnetism": ["bulk CrN is antiferromagnetic, with 2.8 µB on Cr, which came lowest from 3 collinear starts in VASP's r²SCAN before it was relaxed, by 23 meV for each magnetic atom; longer and non-collinear orders weren't tried, and the real crystal's may differ", "in our DFT code's spheres, which differ from VASP's, its magnetic atoms nearest the interface have 2.3 to 2.4 µB on Cr, against 2.3 µB on Cr at the bare face; inside the slab they have 2.3 to 2.4 µB on Cr", "CrN's cells are counted as magnetic ones, and its slab's moments needn't cancel", "bulk CrSb is antiferromagnetic, with 3.4 µB on Cr, which came lowest from 6 collinear starts in VASP's r²SCAN before it was relaxed, by 107 meV for each magnetic atom; longer and non-collinear orders weren't tried, and the real crystal's may differ", "in our DFT code's spheres, which differ from VASP's, its magnetic atoms nearest the interface have 3.4 µB on Cr, against 3.4 µB on Cr at the bare face; inside the slab they have 3.2 µB on Cr", "CrSb's cells are counted as magnetic ones, and its slab's moments needn't cancel", "with spins started as in the bulk, the joined cell has 0.3 µB, and its parts 0.0"], "moments_of_the_structures_atoms_bohr_magnetons": [2.42, -0.0, -2.42, 0.0, 2.35, 0.04, -2.35, -0.04, 2.37, -0.0, -2.37, 0.0, 2.36, -0.0, -2.36, 0.0, 2.36, 0.0, -2.36, -0.0, 2.36, 0.0, -2.36, -0.0, 2.36, 0.0, -2.36, -0.0, 2.32, 0.01, -2.34, -0.0, 2.35, 0.0, -2.35, -0.01, 2.3, -0.01, -2.22, 0.02, 2.34, 0.01, -2.31, -0.01, 2.42, -0.0, -2.42, 0.0, 2.35, 0.04, -2.35, -0.04, 2.37, -0.0, -2.37, 0.0, 2.36, -0.0, -2.36, 0.0, 2.36, 0.0, -2.36, -0.0, 2.36, 0.0, -2.36, -0.0, 2.36, 0.0, -2.36, -0.0, 2.32, 0.0, -2.34, -0.0, 2.35, 0.0, -2.35, -0.01, 2.3, -0.03, -2.22, 0.03, 2.41, 0.01, -2.39, -0.01, 2.42, -0.0, -2.42, 0.0, 2.35, 0.04, -2.35, -0.04, 2.37, -0.0, -2.37, 0.0, 2.36, -0.0, -2.36, 0.0, 2.36, 0.0, -2.36, -0.0, 2.36, -0.0, -2.36, -0.0, 2.36, -0.0, -2.36, -0.0, 2.37, 0.0, -2.35, -0.0, 2.36, 0.0, -2.36, 0.01, 2.29, -0.04, -2.34, 0.04, 2.34, -0.02, -2.3, -0.01, 2.42, -0.0, -2.42, 0.0, 2.35, 0.04, -2.35, -0.04, 2.37, -0.0, -2.37, 0.0, 2.36, -0.0, -2.36, 0.0, 2.36, 0.0, -2.36, -0.0, 2.36, 0.0, -2.36, -0.0, 2.36, -0.0, -2.36, -0.0, 2.37, 0.0, -2.35, -0.0, 2.35, 0.0, -2.35, 0.01, 2.29, -0.03, -2.34, 0.03, 2.39, -0.02, -2.34, -0.01, 0.0, 3.41, -3.41, -0.0, -0.0, 3.2, -3.19, 0.0, -0.0, 3.19, -3.19, 0.0, -0.0, 3.43, -3.41, 0.02, 0.0, 3.41, -3.41, -0.0, -0.0, 3.19, -3.19, -0.0, -0.0, 3.14, -3.14, 0.0, -0.0, 3.42, -3.41, 0.0, 0.0, 3.41, -3.41, -0.0, -0.0, 3.2, -3.19, -0.0, -0.0, 3.14, -3.14, 0.0, -0.0, 3.43, -3.39, 0.0], "structure": {"cell_A": [[0.0, 5.765, 0.0], [-11.941, 0.0, 0.0], [0.0, 0.0, 50.4]], "symbols": "Cr N Cr N Cr N Cr N Cr N Cr N Cr N Cr N Cr N Cr N Cr N Cr N Cr N Cr N Cr N Cr N Cr N Cr N Cr N Cr N Cr N Cr N Cr N Cr N Cr N Cr N Cr N Cr N Cr N Cr N Cr N Cr N Cr N Cr N Cr N Cr N Cr N Cr N Cr N Cr N Cr N Cr N Cr N Cr N Cr N Cr N Cr N Cr N Cr N Cr N Cr N Cr N Cr N Cr N Cr N Cr N Cr N Cr N Cr N Cr N Cr N Cr N Cr N Cr N Cr N Cr N Cr N Cr N Cr N Cr N Cr N Cr N Cr N Cr N Cr N Cr N Cr N Cr N Cr N Cr N Cr N Cr N Cr N Cr N Cr N Cr N Cr N Cr N Sb Cr Cr Sb Sb Cr Cr Sb Sb Cr Cr Sb Sb Cr Cr Sb Sb Cr Cr Sb Sb Cr Cr Sb Sb Cr Cr Sb Sb Cr Cr Sb Sb Cr Cr Sb Sb Cr Cr Sb Sb Cr Cr Sb Sb Cr Cr Sb", "substrate_atoms": 176, "positions_from_the_learned_potential_A": [[-5.97, 1.84, 6.79], [-7.46, 3.28, 6.79], [-5.97, 4.72, 6.79], [-7.46, 0.4, 6.79], [-7.46, 3.38, 8.87], [-5.97, 4.83, 8.87], [-7.46, 0.5, 8.87], [-5.97, 1.94, 8.87], [-5.97, 4.93, 10.94], [-7.46, 0.61, 10.94], [-5.97, 2.05, 10.94], [-7.46, 3.49, 10.94], [-7.46, 0.71, 13.01], [-5.97, 2.15, 13.01], [-7.46, 3.59, 13.01], [-5.97, 5.03, 13.01], [-5.97, 2.26, 15.08], [-7.46, 3.7, 15.08], [-5.97, 5.14, 15.08], [-7.46, 0.82, 15.08], [-7.46, 3.8, 17.16], [-5.97, 5.24, 17.16], [-7.46, 0.92, 17.16], [-5.97, 2.36, 17.16], [-5.97, 5.35, 19.23], [-7.46, 1.02, 19.23], [-5.97, 2.47, 19.23], [-7.46, 3.91, 19.23], [-7.46, 1.13, 21.3], [-5.97, 2.57, 21.3], [-7.46, 4.01, 21.3], [-5.97, 5.45, 21.3], [-5.97, 2.67, 23.37], [-7.46, 4.12, 23.37], [-5.97, 5.56, 23.37], [-7.46, 1.23, 23.37], [-7.46, 4.22, 25.45], [-5.97, 5.66, 25.45], [-7.46, 1.34, 25.45], [-5.97, 2.78, 25.45], [-8.96, 5.77, 27.52], [-7.46, 1.44, 27.52], [-8.96, 2.88, 27.52], [-7.46, 4.32, 27.52], [-2.99, 1.84, 6.79], [-4.48, 3.28, 6.79], [-2.99, 4.72, 6.79], [-4.48, 0.4, 6.79], [-4.48, 3.38, 8.87], [-2.99, 4.83, 8.87], [-4.48, 0.5, 8.87], [-2.99, 1.94, 8.87], [-2.99, 4.93, 10.94], [-4.48, 0.61, 10.94], [-2.99, 2.05, 10.94], [-4.48, 3.49, 10.94], [-4.48, 0.71, 13.01], [-2.99, 2.15, 13.01], [-4.48, 3.59, 13.01], [-2.99, 5.03, 13.01], [-2.99, 2.26, 15.08], [-4.48, 3.7, 15.08], [-2.99, 5.14, 15.08], [-4.48, 0.82, 15.08], [-4.48, 3.8, 17.16], [-2.99, 5.24, 17.16], [-4.48, 0.92, 17.16], [-2.99, 2.36, 17.16], [-2.99, 5.35, 19.23], [-4.48, 1.02, 19.23], [-2.99, 2.47, 19.23], [-4.48, 3.91, 19.23], [-4.48, 1.13, 21.3], [-2.99, 2.57, 21.3], [-4.48, 4.01, 21.3], [-2.99, 5.45, 21.3], [-2.99, 2.67, 23.37], [-4.48, 4.12, 23.37], [-2.99, 5.56, 23.37], [-4.48, 1.23, 23.37], [-4.48, 4.22, 25.45], [-2.99, 5.66, 25.45], [-4.48, 1.34, 25.45], [-2.99, 2.78, 25.45], [-5.97, -0.0, 27.52], [-4.48, 1.44, 27.52], [-5.97, 2.88, 27.52], [-4.48, 4.32, 27.52], [-0.0, 1.84, 6.79], [-1.49, 3.28, 6.79], [-0.0, 4.72, 6.79], [-1.49, 0.4, 6.79], [-1.49, 3.38, 8.87], [-0.0, 4.83, 8.87], [-1.49, 0.5, 8.87], [-0.0, 1.94, 8.87], [-0.0, 4.93, 10.94], [-1.49, 0.61, 10.94], [-0.0, 2.05, 10.94], [-1.49, 3.49, 10.94], [-1.49, 0.71, 13.01], [-0.0, 2.15, 13.01], [-1.49, 3.59, 13.01], [-0.0, 5.03, 13.01], [-0.0, 2.26, 15.08], [-1.49, 3.7, 15.08], [-0.0, 5.14, 15.08], [-1.49, 0.82, 15.08], [-1.49, 3.8, 17.16], [-0.0, 5.24, 17.16], [-1.49, 0.92, 17.16], [-0.0, 2.36, 17.16], [-0.0, 5.35, 19.23], [-1.49, 1.02, 19.23], [-0.0, 2.47, 19.23], [-1.49, 3.91, 19.23], [-1.49, 1.13, 21.3], [-0.0, 2.57, 21.3], [-1.49, 4.01, 21.3], [-0.0, 5.45, 21.3], [-0.0, 2.67, 23.37], [-1.49, 4.12, 23.37], [-0.0, 5.56, 23.37], [-1.49, 1.23, 23.37], [-1.49, 4.22, 25.45], [0.0, 5.66, 25.45], [-1.49, 1.34, 25.45], [-0.0, 2.78, 25.45], [-2.99, -0.0, 27.52], [-1.49, 1.44, 27.52], [-2.99, 2.88, 27.52], [-1.49, 4.32, 27.52], [-8.96, 1.84, 6.79], [-10.45, 3.28, 6.79], [-8.96, 4.72, 6.79], [-10.45, 0.4, 6.79], [-10.45, 3.38, 8.87], [-8.96, 4.83, 8.87], [-10.45, 0.5, 8.87], [-8.96, 1.94, 8.87], [-8.96, 4.93, 10.94], [-10.45, 0.61, 10.94], [-8.96, 2.05, 10.94], [-10.45, 3.49, 10.94], [-10.45, 0.71, 13.01], [-8.96, 2.15, 13.01], [-10.45, 3.59, 13.01], [-8.96, 5.03, 13.01], [-8.96, 2.26, 15.08], [-10.45, 3.7, 15.08], [-8.96, 5.14, 15.08], [-10.45, 0.82, 15.08], [-10.45, 3.8, 17.16], [-8.96, 5.24, 17.16], [-10.45, 0.92, 17.16], [-8.96, 2.36, 17.16], [-8.96, 5.35, 19.23], [-10.45, 1.02, 19.23], [-8.96, 2.47, 19.23], [-10.45, 3.91, 19.23], [-10.45, 1.13, 21.3], [-8.96, 2.57, 21.3], [-10.45, 4.01, 21.3], [-8.96, 5.45, 21.3], [-8.96, 2.67, 23.37], [-10.45, 4.12, 23.37], [-8.96, 5.56, 23.37], [-10.45, 1.23, 23.37], [-10.45, 4.22, 25.45], [-8.96, 5.66, 25.45], [-10.45, 1.34, 25.45], [-8.96, 2.78, 25.45], [0.0, 0.0, 27.52], [-10.45, 1.44, 27.52], [-11.94, 2.88, 27.52], [-10.45, 4.32, 27.52], [-4.07, 4.36, 43.61], [-6.06, 2.92, 42.41], [-6.06, 0.03, 42.41], [-8.05, 1.48, 41.21], [-6.06, 4.36, 40.01], [-8.05, 2.92, 38.81], [-8.05, 0.03, 38.81], [-6.06, 1.48, 37.61], [-4.07, 4.36, 36.42], [-6.06, 2.92, 35.22], [-6.06, 0.03, 35.22], [-8.05, 1.48, 34.02], [-6.06, 4.36, 32.82], [-4.07, 2.92, 31.62], [-4.07, 0.03, 31.62], [-6.06, 1.48, 30.43], [-8.05, 4.36, 43.61], [-10.04, 2.92, 42.41], [-10.04, 0.03, 42.41], [-0.09, 1.48, 41.21], [-10.04, 4.36, 40.01], [-0.09, 2.92, 38.81], [-0.09, 0.03, 38.81], [-10.04, 1.48, 37.61], [-8.05, 4.36, 36.42], [-10.04, 2.92, 35.22], [-10.04, 0.03, 35.22], [-0.09, 1.48, 34.02], [-10.04, 4.36, 32.82], [-8.05, 2.92, 31.62], [-8.05, 0.03, 31.62], [-10.04, 1.48, 30.43], [-0.09, 4.36, 43.61], [-2.08, 2.92, 42.41], [-2.08, 0.03, 42.41], [-4.07, 1.48, 41.21], [-2.08, 4.36, 40.01], [-4.07, 2.92, 38.81], [-4.07, 0.03, 38.81], [-2.08, 1.48, 37.61], [-0.09, 4.36, 36.42], [-2.08, 2.92, 35.22], [-2.08, 0.03, 35.22], [-4.07, 1.48, 34.02], [-2.08, 4.36, 32.82], [-0.09, 2.92, 31.62], [-0.09, 0.03, 31.62], [-2.08, 1.48, 30.43]], "relaxed_positions_A": [[-5.97, 1.84, 6.79], [-7.46, 3.28, 6.79], [-5.97, 4.72, 6.79], [-7.46, 0.4, 6.79], [-7.46, 3.38, 8.87], [-5.97, 4.83, 8.87], [-7.46, 0.5, 8.87], [-5.97, 1.94, 8.87], [-5.97, 4.93, 10.94], [-7.46, 0.61, 10.94], [-5.97, 2.05, 10.94], [-7.46, 3.49, 10.94], [-7.46, 0.71, 13.01], [-5.97, 2.15, 13.01], [-7.46, 3.59, 13.01], [-5.97, 5.03, 13.01], [-5.97, 2.26, 15.08], [-7.46, 3.7, 15.08], [-5.97, 5.14, 15.08], [-7.46, 0.82, 15.08], [-7.46, 3.8, 17.16], [-5.97, 5.24, 17.16], [-7.46, 0.92, 17.16], [-5.97, 2.36, 17.16], [-5.97, 5.35, 19.23], [-7.46, 1.02, 19.23], [-5.97, 2.47, 19.23], [-7.46, 3.91, 19.23], [-7.46, 1.13, 21.3], [-5.97, 2.57, 21.3], [-7.46, 4.01, 21.3], [-5.97, 5.45, 21.3], [-5.97, 2.67, 23.37], [-7.47, 4.12, 23.34], [-5.97, 5.55, 23.37], [-7.47, 1.23, 23.33], [-7.45, 4.23, 25.44], [-5.97, 5.66, 25.43], [-7.46, 1.35, 25.42], [-5.97, 2.79, 25.43], [-8.91, 5.72, 27.48], [-7.49, 1.45, 27.38], [-8.92, 2.94, 27.46], [-7.45, 4.33, 27.47], [-2.99, 1.84, 6.79], [-4.48, 3.28, 6.79], [-2.99, 4.72, 6.79], [-4.48, 0.4, 6.79], [-4.48, 3.38, 8.87], [-2.99, 4.83, 8.87], [-4.48, 0.5, 8.87], [-2.99, 1.94, 8.87], [-2.99, 4.93, 10.94], [-4.48, 0.61, 10.94], [-2.99, 2.05, 10.94], [-4.48, 3.49, 10.94], [-4.48, 0.71, 13.01], [-2.99, 2.15, 13.01], [-4.48, 3.59, 13.01], [-2.99, 5.03, 13.01], [-2.99, 2.26, 15.08], [-4.48, 3.7, 15.08], [-2.99, 5.14, 15.08], [-4.48, 0.82, 15.08], [-4.48, 3.8, 17.16], [-2.99, 5.24, 17.16], [-4.48, 0.92, 17.16], [-2.99, 2.36, 17.16], [-2.99, 5.35, 19.23], [-4.48, 1.02, 19.23], [-2.99, 2.47, 19.23], [-4.48, 3.91, 19.23], [-4.48, 1.13, 21.3], [-2.99, 2.57, 21.3], [-4.48, 4.01, 21.3], [-2.99, 5.45, 21.3], [-2.99, 2.68, 23.36], [-4.48, 4.12, 23.34], [-2.99, 5.55, 23.37], [-4.47, 1.23, 23.33], [-4.49, 4.23, 25.44], [-2.98, 5.66, 25.45], [-4.49, 1.35, 25.42], [-2.98, 2.78, 25.45], [-5.97, 0.03, 27.5], [-4.46, 1.45, 27.38], [-5.97, 2.86, 27.5], [-4.49, 4.33, 27.47], [0.0, 1.84, 6.79], [-1.49, 3.28, 6.79], [0.0, 4.72, 6.79], [-1.49, 0.4, 6.79], [-1.49, 3.38, 8.87], [0.0, 4.83, 8.87], [-1.49, 0.5, 8.87], [0.0, 1.94, 8.87], [0.0, 4.93, 10.94], [-1.49, 0.61, 10.94], [0.0, 2.05, 10.94], [-1.49, 3.49, 10.94], [-1.49, 0.71, 13.01], [0.0, 2.15, 13.01], [-1.49, 3.59, 13.01], [0.0, 5.03, 13.01], [0.0, 2.26, 15.08], [-1.49, 3.7, 15.08], [0.0, 5.14, 15.08], [-1.49, 0.82, 15.08], [-1.49, 3.8, 17.16], [0.0, 5.24, 17.16], [-1.49, 0.92, 17.16], [0.0, 2.36, 17.16], [0.0, 5.35, 19.23], [-1.49, 1.02, 19.23], [0.0, 2.47, 19.23], [-1.49, 3.91, 19.23], [-1.49, 1.13, 21.3], [0.0, 2.57, 21.3], [-1.49, 4.01, 21.3], [0.0, 5.45, 21.3], [-0.0, 2.68, 23.37], [-1.49, 4.12, 23.35], [-0.0, 5.55, 23.37], [-1.49, 1.23, 23.39], [-1.5, 4.24, 25.44], [-0.0, 5.66, 25.48], [-1.5, 1.35, 25.44], [-0.0, 2.77, 25.49], [-3.03, -0.04, 27.48], [-1.5, 1.44, 27.58], [-3.03, 2.94, 27.46], [-1.5, 4.33, 27.47], [-8.96, 1.84, 6.79], [-10.45, 3.28, 6.79], [-8.96, 4.72, 6.79], [-10.45, 0.4, 6.79], [-10.45, 3.38, 8.87], [-8.96, 4.83, 8.87], [-10.45, 0.5, 8.87], [-8.96, 1.94, 8.87], [-8.96, 4.93, 10.94], [-10.45, 0.61, 10.94], [-8.96, 2.05, 10.94], [-10.45, 3.49, 10.94], [-10.45, 0.71, 13.01], [-8.96, 2.15, 13.01], [-10.45, 3.59, 13.01], [-8.96, 5.03, 13.01], [-8.96, 2.26, 15.08], [-10.45, 3.7, 15.08], [-8.96, 5.14, 15.08], [-10.45, 0.82, 15.08], [-10.45, 3.8, 17.16], [-8.96, 5.24, 17.16], [-10.45, 0.92, 17.16], [-8.96, 2.36, 17.16], [-8.96, 5.35, 19.23], [-10.45, 1.02, 19.23], [-8.96, 2.47, 19.23], [-10.45, 3.91, 19.23], [-10.45, 1.13, 21.3], [-8.96, 2.57, 21.3], [-10.45, 4.01, 21.3], [-8.96, 5.45, 21.3], [-8.95, 2.68, 23.36], [-10.45, 4.12, 23.35], [-8.95, 5.55, 23.37], [-10.45, 1.23, 23.39], [-10.45, 4.24, 25.44], [-8.96, 5.66, 25.45], [-10.44, 1.35, 25.44], [-8.96, 2.78, 25.45], [-0.0, -0.06, 27.52], [-10.45, 1.44, 27.58], [-11.94, 2.97, 27.5], [-10.44, 4.33, 27.47], [-4.0, 4.35, 42.9], [-5.99, 2.91, 41.7], [-5.99, 0.03, 41.7], [-7.98, 1.47, 40.5], [-5.99, 4.35, 39.3], [-7.98, 2.91, 38.1], [-7.98, 0.03, 38.1], [-5.99, 1.47, 36.9], [-4.0, 4.35, 35.71], [-5.99, 2.91, 34.5], [-5.99, 0.03, 34.5], [-8.0, 1.47, 33.29], [-5.99, 4.34, 32.11], [-3.95, 2.94, 30.89], [-3.97, 0.0, 30.89], [-5.99, 1.48, 29.94], [-7.98, 4.35, 42.9], [-9.97, 2.91, 41.7], [-9.97, 0.03, 41.7], [-0.02, 1.47, 40.5], [-9.97, 4.35, 39.3], [-0.02, 2.91, 38.1], [-0.02, 0.03, 38.1], [-9.97, 1.47, 36.9], [-7.98, 4.35, 35.71], [-9.97, 2.91, 34.52], [-9.97, 0.03, 34.53], [-0.02, 1.47, 33.32], [-9.98, 4.35, 32.16], [-8.03, 2.94, 30.89], [-8.01, 0.0, 30.89], [-10.03, 1.46, 29.73], [-0.02, 4.35, 42.9], [-2.01, 2.91, 41.7], [-2.01, 0.03, 41.7], [-4.0, 1.47, 40.5], [-2.01, 4.35, 39.3], [-4.0, 2.91, 38.1], [-4.0, 0.03, 38.1], [-2.01, 1.47, 36.9], [-0.02, 4.35, 35.71], [-2.01, 2.91, 34.52], [-2.01, 0.03, 34.52], [-3.99, 1.47, 33.29], [-2.0, 4.35, 32.16], [-0.02, 2.94, 30.94], [-0.02, 0.0, 30.95], [-1.95, 1.46, 29.73]], "largest_force_eV_per_A": 0.028}, "run_times": ["structure search with the learned potential PET-MAD and D3 (224 atoms): 135 s on 16 vCPUs (AMD EPYC).", "r²SCAN+rVV10 potentials and edges of a bulk crystal in our DFT code (4 atoms): 5 s on 16 vCPUs (AMD EPYC).", "HSE06 band edges of a bulk crystal in our DFT code (4 atoms): 26 s on 16 vCPUs (Intel Xeon).", "r²SCAN+rVV10 relaxation of a slab in our DFT code, 2 runs (224 atoms): 1,213 to 3,749 s each on 60 vCPUs (AMD EPYC).", "r²SCAN+rVV10 single point of a slab in our DFT code, 2 runs (176 to 224 atoms): 308 to 593 s each on 60 vCPUs (AMD EPYC).", "r²SCAN+rVV10 relaxation of a slab in our DFT code, 2 runs (48 to 176 atoms): 76 to 638 s each on 16 vCPUs (AMD EPYC).", "r²SCAN+rVV10 single point of a slab in our DFT code (48 atoms): 72 s on 16 vCPUs (AMD EPYC)."]}